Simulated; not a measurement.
{"material": "amorphous Sb₂₃Ge₆Se₄₈.₃Te₂₂.₇", "family": "chalcogenide glasses", "design": {"Ge": 6, "As": 0, "Sb": 23, "Si": 0, "Ga": 0, "chalcogens": {"Se": 68, "Te": 32}}, "nominal_atomic_percent": {"Sb": 23, "Ge": 6, "Se": 48.28, "Te": 22.72}, "method": "One small cell of this glass. Two learned potentials were used, both NEPs fitted to r²SCAN-D3. The second is the first, fitted further with 1,739 structures of Sb with S, Se or Te. The second quenched this cell from the melt, at the density of its own larger glasses. The first's quench, which is also among the runs, only gave the glass's own record its density. r²SCAN-D3 in the DFT code relaxed the atoms without spin, with the volume held, and HSE06 was run on the result. A gap lies between a cell's highest filled and lowest empty levels at Γ. The gap without tail states leaves about four orbitals per hundred atoms out of each band. The formation energy is from the elements' crystals, with no correction. The quench is many orders of magnitude faster than any real melt's, and the glass has no hydrogen or pores, so a deposited film may be denser or lighter. This composition may crystallise or unmix when it is really melted. The potentials' structures are approximate, which can leave the gaps a little too narrow, and the second's haven't been compared with measurements.", "check_against_measurements": "None of these values has been checked against measurements.", "atoms_in_the_cell": {"Ge": 5, "Sb": 18, "Se": 38, "Te": 18}, "shows_crystalline_order": false, "formation_energy_ev_per_atom": -0.096, "r2scan_gap_ev": null, "r2scan_gap_without_tail_states_ev": 1.503, "hse06_gap_ev": null, "hse06_gap_without_tail_states_ev": 1.918, "relaxation": {"converged": true, "largest_force_left_ev_per_angstrom": 0.029}, "structure_from_the_learned_potential": {"cubic_cell_side_angstrom": 13.66, "positions_angstrom": {"Ge": [[6.8, 4.457, 12.255], [10.425, 0.295, 2.536], [12.173, 12.711, 8.281], [6.923, 1.967, 7.085], [6.852, 12.389, 12.519]], "Sb": [[4.201, 1.152, 12.854], [9.729, 9.607, 1.864], [10.728, 6.38, 0.458], [2.034, 7.923, 9.715], [12.304, 10.624, 10.979], [11.172, 11.825, 4.971], [8.481, 6.456, 5.14], [6.546, 4.159, 1.296], [6.852, 9.344, 6.751], [3.322, 0.378, 4.036], [4.086, 13.564, 8.455], [3.452, 3.854, 3.426], [5.498, 6.592, 9.467], [11.202, 7.454, 7.751], [0.927, 6.139, 0.342], [10.161, 2.835, 7.199], [1.973, 5.963, 6.298], [6.205, 12.91, 2.095]], "Se": [[1.576, 2.086, 3.195], [8.95, 12.426, 3.663], [10.15, 12.977, 7.084], [12.444, 4.168, 1.383], [12.681, 7.245, 12.647], [5.13, 3.588, 7.109], [0.627, 6.327, 4.018], [12.325, 0.264, 3.92], [3.11, 5.539, 9.383], [3.978, 4.192, 0.876], [2.781, 7.783, 12.909], [4.66, 12.519, 11.634], [9.364, 8.533, 13.232], [0.726, 2.418, 13.2], [4.422, 8.96, 9.37], [0.262, 0.376, 7.324], [1.392, 4.38, 12.116], [5.364, 2.061, 3.641], [11.295, 7.715, 2.715], [9.412, 5.465, 7.479], [3.104, 11.449, 7.245], [7.237, 0.772, 0.064], [1.774, 0.781, 11.864], [8.328, 2.248, 8.952], [10.129, 8.09, 10.04], [11.919, 10.909, 1.117], [12.018, 13.246, 10.566], [5.771, 6.583, 12.084], [3.616, 12.86, 1.64], [9.317, 8.886, 5.848], [1.153, 8.191, 7.236], [12.685, 10.399, 8.387], [13.613, 4.474, 7.107], [8.356, 2.592, 5.319], [9.387, 2.415, 2.109], [6.137, 6.903, 6.206], [6.748, 10.793, 0.601], [6.169, 13.386, 6.918]], "Te": [[12.862, 5.417, 9.346], [9.307, 4.881, 11.49], [11.035, 13.1, 0.17], [0.502, 8.826, 3.7], [1.16, 12.192, 5.751], [1.472, 11.063, 11.28], [6.186, 10.396, 4.127], [10.563, 2.498, 12.021], [10.94, 3.949, 3.401], [2.987, 2.132, 7.032], [4.062, 7.375, 2.473], [5.37, 2.809, 10.769], [6.786, 6.908, 2.175], [7.913, 9.397, 9.965], [12.311, 2.552, 9.885], [1.784, 9.953, 0.093], [8.606, 11.971, 10.624], [3.472, 9.497, 4.135]]}}, "structure_relaxed_by_dft": {"cubic_cell_side_angstrom": 13.66, "positions_angstrom": {"Ge": [[6.919, 4.876, 12.606], [10.677, 0.249, 2.749], [12.08, 12.633, 8.718], [6.796, 2.051, 6.849], [6.786, 12.861, 12.192]], "Sb": [[3.884, 1.185, 13.342], [10.355, 9.662, 2.238], [10.118, 6.293, 1.277], [1.942, 7.742, 9.289], [12.519, 10.28, 11.033], [11.307, 11.998, 5.371], [8.134, 6.681, 4.995], [6.622, 4.719, 1.607], [5.447, 8.939, 6.588], [3.698, 0.218, 3.876], [4.977, 12.654, 8.292], [3.627, 3.782, 3.426], [5.413, 5.68, 9.565], [10.435, 7.932, 7.694], [0.194, 6.249, 12.755], [9.893, 3.535, 7.083], [2.134, 5.453, 6.137], [6.588, 12.772, 1.812]], "Se": [[1.868, 1.919, 3.186], [9.144, 12.513, 3.934], [10.136, 13.059, 7.437], [12.317, 4.77, 1.311], [12.357, 6.98, 10.724], [4.571, 2.931, 6.941], [0.825, 5.298, 3.829], [12.175, 0.679, 4.534], [2.818, 5.265, 9.443], [4.101, 4.593, 0.977], [2.567, 7.32, 12.407], [4.444, 12.939, 11.645], [10.756, 8.444, 13.647], [0.385, 2.454, 13.526], [4.446, 8.557, 9.038], [0.215, 0.42, 8.093], [1.338, 4.055, 11.961], [5.555, 1.913, 3.346], [10.991, 7.525, 3.558], [8.85, 5.832, 7.848], [2.857, 11.334, 7.273], [7.146, 1.061, 13.599], [1.459, 0.645, 12.499], [8.214, 2.413, 8.723], [9.593, 8.824, 10.066], [12.719, 10.839, 2.505], [11.71, 12.836, 11.015], [6.007, 6.943, 11.782], [3.911, 12.704, 1.47], [8.617, 9.046, 6.128], [1.05, 7.719, 6.771], [12.745, 10.355, 8.412], [0.471, 3.602, 6.719], [8.017, 3.176, 5.191], [9.645, 2.244, 1.985], [5.64, 6.492, 5.87], [7.12, 11.004, 13.642], [6.453, 13.41, 6.292]], "Te": [[13.05, 5.303, 8.627], [9.348, 5.484, 11.84], [12.034, 12.671, 0.893], [0.894, 7.577, 2.65], [1.13, 12.8, 6.117], [1.613, 10.896, 10.999], [6.131, 10.644, 3.959], [11.171, 3.403, 12.16], [11.217, 3.722, 3.356], [3.778, 1.493, 8.872], [3.705, 7.619, 2.421], [5.641, 3.147, 11.153], [7.031, 7.493, 2.235], [7.413, 10.088, 9.789], [11.885, 2.878, 9.585], [2.37, 9.687, 13.334], [8.056, 12.767, 9.951], [3.573, 9.662, 4.295]]}}, "notes_on_the_results": {"why_null": "Values of r2scan_gap_ev and hse06_gap_ev that aren't known to be sound are left out."}, "run_times": ["the first learned potential's quench at 0.5 K/ps in LAMMPS, 4 melts to a run, 4 runs (400 to 401 atoms): 5,556 to 7,801 s each on 4 vCPUs (AMD EPYC, Intel Xeon).", "the second learned potential's quench at 0.5 K/ps in LAMMPS, 16 melts to a run: 8,188 s on 16 vCPUs (AMD EPYC).", "the second learned potential's quench of small cells in LAMMPS, 6 cells to a run: 98 s on 8 vCPUs (AMD EPYC).", "r²SCAN-D3 relaxation of the atoms in the DFT code, 6 cells to a run: 742 s on 16 vCPUs (Intel Xeon).", "HSE06 single point, 6 cells to a run: 480 s on 16 vCPUs (Intel Xeon).", "r²SCAN-D3 single point, 6 cells to a run: 118 s on 16 vCPUs (Intel Xeon)."]}